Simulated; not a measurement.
{"material": "amorphous Al₄₅Si₃₉Sc₁₆ oxide", "family": "silicate, aluminate and oxynitride glasses", "design": {"Al": 45, "Mg": 0, "Sr": 0, "La": 0, "Y": 0, "Sc": 16, "Ta": 0, "Ti": 0, "nitrogen": 0}, "nominal_atomic_percent": {"Al": 16.7, "Si": 14.47, "Sc": 5.94, "O": 62.89}, "method": "One small cell of this glass, which a learned potential quenched from the melt. r²SCAN in the DFT code relaxed the atoms without spin, in a cell whose volume the potential had set, and HSE06 was run on the result. A gap lies between a cell's highest filled and lowest empty levels at Γ, so tail and defect states count. The formation energy is from the elements' crystals and O₂ and N₂ molecules, with no correction. The quench is many orders of magnitude faster than any real melt's, and the glass has no hydrogen or pores, so a deposited film may be denser or lighter. This composition may crystallise or unmix when it is really melted.", "check_against_measurements": "None of these values has been checked against measurements.", "atoms_in_the_cell": {"Al": 13, "O": 49, "Sc": 5, "Si": 11}, "shows_crystalline_order": false, "formation_energy_ev_per_atom": -3.108, "r2scan_gap_ev": 4.011, "hse06_gap_ev": 5.323, "relaxation": {"converged": true, "steps": 7, "energy_change_ev": -0.086, "largest_force_left_ev_per_angstrom": 0.053}, "structure_from_the_learned_potential": {"cubic_cell_side_angstrom": 10.039, "positions_angstrom": {"Al": [[9.065, 7.384, 7.157], [5.723, 7.608, 6.841], [0.271, 2.759, 4.107], [3.786, 0.378, 6.421], [1.51, 7.569, 9.126], [9.603, 3.51, 1.294], [4.003, 1.373, 1.043], [4.053, 3.169, 4.373], [5.088, 4.09, 1.619], [9.357, 5.727, 4.494], [3.743, 7.835, 4.772], [6.339, 1.786, 7.938], [0.416, 2.367, 8.728]], "O": [[5.522, 5.7, 2.643], [0.963, 8.359, 0.562], [3.966, 4.263, 7.973], [7.697, 0.655, 1.8], [4.442, 1.596, 7.621], [2.983, 0.95, 2.337], [5.533, 4.81, 0.067], [1.355, 1.471, 4.412], [4.334, 9.986, 0.17], [5.112, 7.513, 0.714], [2.574, 6.521, 5.036], [3.712, 3.778, 2.687], [3.176, 7.898, 8.915], [8.183, 8.529, 9.995], [0.366, 6.41, 3.232], [2.7, 3.962, 5.088], [9.88, 6.51, 5.964], [5.527, 2.284, 1.56], [2.125, 0.044, 6.797], [9.761, 9.572, 2.602], [5.591, 3.967, 4.62], [0.688, 3.65, 2.629], [9.749, 5.033, 0.465], [0.055, 2.074, 0.387], [2.966, 6.568, 2.096], [7.531, 8.203, 6.587], [5.396, 6.609, 5.3], [6.98, 1.434, 9.524], [1.922, 2.677, 7.877], [9.485, 9.787, 6.061], [4.491, 8.804, 6.123], [7.852, 3.277, 1.397], [6.986, 0.774, 6.688], [4.703, 8.108, 3.302], [3.879, 1.321, 4.814], [3.518, 2.594, 9.955], [0.039, 0.686, 8.391], [0.152, 4.243, 5.052], [9.617, 3.796, 8.166], [7.617, 9.669, 4.31], [2.446, 9.09, 4.074], [8.604, 6.28, 8.459], [5.92, 6.14, 7.91], [6.423, 3.507, 7.882], [5.706, 8.488, 8.493], [1.171, 5.913, 8.486], [7.658, 5.661, 4.245], [8.843, 1.878, 3.827], [0.428, 8.309, 7.856]], "Sc": [[1.195, 8.068, 2.58], [2.083, 5.061, 3.32], [9.477, 9.854, 0.44], [1.624, 5.21, 6.284], [6.981, 7.151, 9.588]], "Si": [[5.498, 4.671, 8.457], [8.534, 0.436, 3.219], [7.064, 1.945, 0.997], [6.081, 5.478, 4.327], [4.475, 8.557, 9.558], [2.6, 0.678, 3.851], [9.769, 5.195, 8.924], [0.62, 9.819, 7.189], [4.529, 7.021, 2.176], [7.85, 9.725, 5.915], [3.429, 2.761, 8.371]]}}, "structure_relaxed_by_dft": {"cubic_cell_side_angstrom": 10.039, "positions_angstrom": {"Al": [[9.078, 7.377, 7.162], [5.73, 7.609, 6.841], [0.263, 2.766, 4.098], [3.794, 0.404, 6.423], [1.503, 7.544, 9.133], [9.574, 3.501, 1.294], [3.988, 1.358, 1.068], [4.051, 3.187, 4.366], [5.093, 4.064, 1.609], [9.356, 5.744, 4.475], [3.731, 7.867, 4.773], [6.371, 1.802, 7.933], [0.413, 2.365, 8.735]], "O": [[5.488, 5.693, 2.657], [0.948, 8.359, 0.553], [3.982, 4.257, 7.972], [7.713, 0.636, 1.789], [4.465, 1.6, 7.624], [2.929, 0.962, 2.342], [5.553, 4.781, 0.064], [1.329, 1.468, 4.428], [4.258, 9.956, 0.183], [5.13, 7.511, 0.729], [2.59, 6.535, 5.069], [3.71, 3.772, 2.673], [3.18, 7.843, 8.936], [8.18, 8.55, 9.946], [0.375, 6.423, 3.212], [2.676, 3.979, 5.039], [9.88, 6.534, 5.939], [5.523, 2.249, 1.599], [2.142, 0.038, 6.817], [9.773, 9.578, 2.593], [5.585, 3.972, 4.631], [0.675, 3.641, 2.613], [9.721, 5.032, 0.461], [0.03, 2.069, 0.387], [2.955, 6.596, 2.106], [7.545, 8.208, 6.593], [5.418, 6.609, 5.311], [6.949, 1.438, 9.534], [1.938, 2.655, 7.906], [9.516, 9.78, 6.047], [4.501, 8.823, 6.133], [7.822, 3.278, 1.408], [7.041, 0.793, 6.685], [4.708, 8.122, 3.306], [3.855, 1.335, 4.82], [3.567, 2.602, 9.972], [0.039, 0.685, 8.387], [0.171, 4.275, 5.024], [9.621, 3.788, 8.149], [7.642, 9.65, 4.311], [2.437, 9.096, 4.088], [8.594, 6.279, 8.463], [5.919, 6.146, 7.926], [6.459, 3.523, 7.876], [5.696, 8.495, 8.511], [1.151, 5.903, 8.471], [7.662, 5.648, 4.207], [8.838, 1.879, 3.808], [0.44, 8.309, 7.86]], "Sc": [[1.187, 8.067, 2.571], [2.069, 5.036, 3.284], [9.489, 9.854, 0.425], [1.631, 5.233, 6.253], [6.99, 7.168, 9.6]], "Si": [[5.512, 4.667, 8.453], [8.541, 0.433, 3.214], [7.051, 1.931, 1.014], [6.085, 5.475, 4.335], [4.465, 8.537, 9.577], [2.574, 0.679, 3.862], [9.753, 5.185, 8.918], [0.633, 9.813, 7.196], [4.527, 7.028, 2.193], [7.882, 9.725, 5.913], [3.444, 2.764, 8.389]]}}, "run_times": ["a learned potential's quench at 7 K/ps in LAMMPS, 4 melts to a run, 4 runs (399 to 404 atoms): 2,796 to 4,871 s each on 4 vCPUs (AMD EPYC).", "a learned potential's quench of 6 small cells in LAMMPS (78 atoms): 263 s on 4 vCPUs (Intel Xeon).", "r²SCAN relaxation, 6 runs (78 to 81 atoms): 25 to 61 s each on 16 vCPUs (AMD EPYC, Intel Xeon).", "r²SCAN single point, 6 runs (78 to 81 atoms): 5 to 10 s each on 16 vCPUs (AMD EPYC, Intel Xeon).", "HSE06 single point, 6 runs (78 to 81 atoms): 9 to 21 s each on 16 vCPUs (AMD EPYC, Intel Xeon)."]}